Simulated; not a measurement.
{"formula": "SrMn5P3", "space_group": "Cmcm", "property": "magnetic ground state among collinear orders", "method": {"name": "r²SCAN", "program": "dft", "known_error": "On metals of V to Ni other than oxides and halides in our tests, it told rightly whether a magnet has a net moment or is an antiferromagnet in 82 of 96, made strong magnets' net moments 14% too large on average, and gave moments to 13 of 22 that have no magnetic order. Its competing phases and elements may have used any of our builds. Put on one zero, their energies agreed within 0.13 meV per atom in nine of ten, but about one magnetic run in fifty ended in another state."}, "notes": ["The moments are spins alone, and a site's is that within a sphere whose radius is about 0.4 of its atom's shortest bond.", "A label such as Mn1 counts that element's sites, in the structure's order.", "Plain r²SCAN's moments in the antiferromagnetic metals that we tested were about right where the measured ones are large, but 1 to 2 μB too high where those are about 2 μB or less. Plain r²SCAN also gives moments, small or large, to many metals that have no magnetic order.", "r²SCAN's large moments on Mn made several metals' volumes over 5% too large in our tests."], "caution": "Some of these results are doubtful; see the notes after them.", "structure": {"cell": {"a": 3.874, "b": 12.595, "c": 11.832}, "sites": [["Sr", "4c", 0, 0.1616, 0.25], ["Mn", "4a", 0, 0, 0], ["Mn", "8f", 0, 0.1949, 0.5594], ["Mn", "8f", 0, 0.4448, 0.1419], ["P", "4c", 0, 0.8815, 0.25], ["P", "8f", 0, 0.3788, 0.5477]], "relaxed_in": "r²SCAN", "starting_structure": "a guess, made by putting other elements into another crystal's structure, and relaxing or resizing it with learned potentials"}, "values": {"magnetic_order": "antiferromagnetic", "kind_of_order_is_decided_in_this_method": true, "net_moment_μB_per_formula_unit": 0.0, "site_moments_μB": {"Mn1": [3.45, -3.45], "Mn2": [3.16, -3.16], "Mn3": [3.12, -3.12], "P2": [0.03, -0.03]}, "list_of_orders": [{"order": "the ground state's order (spins opposed in none of the Mn1–Mn2 pairs at 2.55 Å, none of the Mn3–Mn3 pairs at 2.56 Å, all of the Mn1–Mn3 pairs at 2.66 Å and all of the Mn2–Mn2 pairs at 2.77 Å)", "energy_meV_per_magnetic_atom": -256}, {"order": "spins opposed in none of the Mn1–Mn2 pairs at 2.55 Å, all of the Mn3–Mn3 pairs at 2.56 Å, all of the Mn1–Mn3 pairs at 2.66 Å and all of the Mn2–Mn2 pairs at 2.77 Å", "energy_meV_per_magnetic_atom": -219}, {"order": "spins opposed in none of the Mn1–Mn2 pairs at 2.55 Å, none of the Mn3–Mn3 pairs at 2.56 Å, all of the Mn1–Mn3 pairs at 2.66 Å and none of the Mn2–Mn2 pairs at 2.77 Å", "energy_meV_per_magnetic_atom": -213}, {"order": "spins opposed in all of the Mn1–Mn2 pairs at 2.55 Å, all of the Mn3–Mn3 pairs at 2.56 Å, all of the Mn1–Mn3 pairs at 2.66 Å and all of the Mn2–Mn2 pairs at 2.77 Å", "energy_meV_per_magnetic_atom": -187}, {"order": "parallel spins", "energy_meV_per_magnetic_atom": 0}]}, "ground_state": {"method": "r²SCAN", "program": "dft", "energy_above_hull_meV_per_atom": 66}, "notes_on_the_results": {"notes": ["By their coarse meshes of k-points, the list's energies can be several meV off.", "Spins are parallel out to 2.56 Å, and opposed in all of the Mn1–Mn3 pairs at 2.66 Å and in all of the Mn2–Mn2 pairs at 2.77 Å. The spins form alternating (100) layers, 1.9 Å apart.", "This is the lowest state found from 97 collinear starts. The list's distances and energies, per Mn, are from rougher runs with fewer k-points, on one structure close to the final one. With the two compared states relaxed and with the full k-points, this state lies 162 meV per Mn below parallel spins. The list leaves out further states, from −190 up."]}}